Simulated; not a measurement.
{"material": "Fm-3m NdN(100) on Pm-3m ScF₃(100)", "family": "junctions of semiconductors and insulators", "design": {"substrate": "ScF3", "film": "NdN", "fit": 1}, "method": "One abrupt interface between two stoichiometric slabs in vacuum, at 0 K, with the film strained to the substrate. Indices are on the axes of each space group's standard setting. Each crystal was relaxed beforehand in r²SCAN+rVV10 in VASP. The learned potential PET-MAD ranked its faces and endings, and with D3 chose the arrangement, and but for magnetic metals and some other magnets set the film's thinning and inner displacements and each slab's far face, which DFT holds as they are. r²SCAN+rVV10 in our DFT code (PAW, 480 eV, dipole correction) relaxed up to 6 Å on each side of the interface, and the same atoms of each slab alone, for up to three pairs of endings. The values are those of the pair with the highest work of separation less the cost of its two cuts, which is the potential's less what the bare slabs gain in DFT. Band edges are those of the unstrained bulk crystals in HSE06, plus any spin–orbit shift from r²SCAN in VASP, lined up by the atoms' potentials in each slab's middle, and followed to the interface along any field there.", "check_against_measurements": {"summary": "The valence offsets were compared with published measurements on 103 pairs, whatever face was measured, and the conduction offsets on 40, many of them derived from measured gaps. They were 0.91 and 0.93 eV off (root mean square). Half of the valence offsets were within 0.38 eV, but 19 missed by over 1 eV, and the worst by 3.9 eV. Sorted afterwards, those with a face that is said to be made neutral by a partly filled plane, or with a warning of a field, did no better than predicting no change, and those with a gap of over 6 eV were about 1.2 eV off. The work and the dipole are unchecked. About a fifth of the library was added after this comparison: most of its magnets, ordered alloys and semimetals, every crystal of over 24 atoms, and those with Pr, Nd or a noble gas.", "properties": {"valence offset": {"bar": "missed, with a mean error in a change of 0.92 eV, against a bar of 0.35 and 1.76 for predicting no change", "least_change_taken_as_resolved": "0.95 eV"}, "conduction offset": {"bar": "missed, with a mean error in a change of 0.70 eV, against a bar of 0.35 and 1.42 for predicting no change", "least_change_taken_as_resolved": "0.95 eV"}}}, "warnings": ["The 4f electrons of Nd are held in the core, as for a trivalent atom, by pslibrary's PAW files with an added f projector that was set by agreement with VASP.", "In real NdN, 4f levels can lie inside this gap, which may then be narrower, and neither code has them.", "Nothing tests how far the two crystals would react in time, or whether this interface could be grown. Other faces, endings or oxygen contents can give very different values."], "caution": "Some of these results are doubtful; see the notes after them.", "substrate": {"formula": "ScF3", "space_group": "Pm-3m", "lattice_lengths_A": [4.032, 4.032, 4.032], "face": "(100)", "cells_in_the_ending": 2, "outer_planes_before_relaxing": "F, Sc₂F₄ at 2.0 Å", "on_the_relaxed_bare_face": "each element's outermost atom lies at a depth of 0.0 Å for F and 1.8 Å for Sc", "hse06_gap_eV": 8.79, "r2scan_rvv10_gap_without_spin_orbit_coupling_eV": 6.98, "spin_orbit_coupling_included": false, "bare_ionisation_energy_eV": 11.94, "bare_electron_affinity_eV": 3.15}, "film": {"formula": "NdN", "space_group": "Fm-3m", "lattice_lengths_A": [5.144, 5.144, 5.144], "face": "(100)", "cells_in_the_ending": 1, "outer_planes_before_relaxing": "NdN, NdN at 2.6 Å", "on_the_relaxed_bare_face": "each element's outermost atom lies at a depth of 0.0 Å for Nd and 0.1 Å for N", "note": "The lattice lengths are the unstrained crystal's, and the bare levels the strained film's.", "hse06_gap_eV": 0.5, "r2scan_rvv10_gap_without_spin_orbit_coupling_eV": 0.09, "spin_orbit_coupling_included": true, "bare_ionisation_energy_eV": 3.42, "bare_electron_affinity_eV": 2.93}, "fit": "5 cells of NdN(100) on 4 of ScF₃(100), with [031] along [001], in 65.0 Å² and 170 atoms; the film is strained by −0.9% and −0.9% in the plane and +0.7% along its normal", "values": {"valence_offset_eV": 7.64, "conduction_offset_eV": -0.65, "work_of_separation_J_per_m2": 0.41, "shortest_distance_across_A": 2.63, "interface_dipole_eV": -0.88, "alignment": "straddling (type I), with the lower conduction edge in NdN and the higher valence edge in NdN"}, "standard_errors": {}, "definitions": {"valence_offset_eV": "The film's valence edge less the substrate's.", "conduction_offset_eV": "The film's conduction edge less the substrate's.", "work_of_separation_J_per_m2": "The energy to part the interface into two relaxed slabs, with the film still strained.", "shortest_distance_across_A": "The shortest distance between an atom of the substrate and one of the film.", "interface_dipole_eV": "How far joining raises the film's levels against the substrate's, from where a common vacuum level puts them."}, "search": ["the learned potential PET-MAD, with D3's dispersion, relaxed 32 placings, and has a work of separation of 0.80 J/m² for this one", "ScF₃(100) is made neutral by a partly filled outer plane, and ends, before relaxing and in 2 cells of its face, in F, Sc₂F₄ at 2.0 Å", "NdN ends, before relaxing and in one cell of its face, in NdN, NdN at 2.6 Å", "the potential has no spin, and was given La in place of Nd"], "other_endings": [], "bonding": "shortest distance across 2.63 Å (Nd–F, the film's atom first); contacts within 1.17 times their covalent radii and 0.7 Å of both atoms' shortest: Nd–F 6.2 per nm² at 2.63–2.68 Å, Nd–Sc 1.5 per nm² at 4.13 Å", "structure": {"cell_A": [[0.0, 8.063, 0.0], [-8.063, 0.0, 0.0], [0.0, 0.0, 57.6]], "symbols": "F Sc F F Sc F F F F Sc F F Sc F F F F Sc F F Sc F F F F Sc F F Sc F F F F Sc F F Sc F F F F Sc F F Sc F F F F Sc F F Sc F F F F Sc F F Sc F F F F Sc F F Sc F F F F Sc F F Sc F F F Nd N Nd N Nd N Nd N Nd N Nd N Nd N Nd N Nd N Nd N Nd N Nd N Nd N Nd N Nd N Nd N Nd N Nd N Nd N Nd N Nd N Nd N Nd N Nd N Nd N Nd N Nd N Nd N Nd N Nd N Nd N Nd N Nd N Nd N Nd N Nd N Nd N Nd N Nd N Nd N Nd N Nd N Nd N Nd N Nd N", "substrate_atoms": 80, "positions_from_the_learned_potential_A": [[-8.05, 0.03, 7.24], [-0.0, 8.06, 9.06], [-6.1, 4.04, 9.15], [-0.02, 6.0, 9.14], [-0.0, 4.03, 9.37], [-1.97, 4.02, 9.17], [-8.06, 2.06, 9.17], [-0.01, 0.0, 11.26], [-8.06, 4.04, 11.29], [0.0, 0.0, 13.28], [-6.05, 4.03, 13.28], [-0.0, 6.05, 13.28], [0.0, 4.03, 13.28], [-2.02, 4.03, 13.28], [0.0, 2.02, 13.28], [0.0, 0.0, 15.3], [0.0, 4.03, 15.3], [0.0, 0.0, 17.31], [-6.05, 4.03, 17.31], [-0.0, 6.05, 17.31], [0.0, 4.03, 17.31], [-2.02, 4.03, 17.31], [0.0, 2.02, 17.31], [0.0, 0.0, 19.33], [0.0, 4.03, 19.33], [0.0, 0.0, 21.34], [-6.05, 4.03, 21.34], [-0.0, 6.05, 21.34], [0.0, 4.03, 21.34], [-2.02, 4.03, 21.34], [0.0, 2.02, 21.34], [-0.04, 0.04, 23.39], [-8.06, 4.01, 23.45], [-8.06, 0.0, 25.28], [-6.02, 4.05, 25.64], [-0.0, 6.09, 25.51], [-0.01, 4.03, 25.45], [-2.06, 4.01, 25.57], [-8.06, 1.97, 25.61], [-0.06, 4.1, 27.38], [-4.02, 4.06, 7.24], [-4.03, 4.03, 9.06], [-2.07, 0.01, 9.15], [-4.05, 1.97, 9.14], [-4.03, 8.06, 9.37], [-6.0, 8.05, 9.17], [-4.03, 6.1, 9.17], [-4.04, 4.03, 11.26], [-4.03, 0.01, 11.29], [-4.03, 4.03, 13.28], [-2.02, 0.0, 13.28], [-4.03, 2.02, 13.28], [-4.03, 0.0, 13.28], [-6.05, 0.0, 13.28], [-4.03, 6.05, 13.28], [-4.03, 4.03, 15.3], [-4.03, 0.0, 15.3], [-4.03, 4.03, 17.31], [-2.02, 0.0, 17.31], [-4.03, 2.02, 17.31], [-4.03, 0.0, 17.31], [-6.05, 0.0, 17.31], [-4.03, 6.05, 17.31], [-4.03, 4.03, 19.33], [-4.03, 0.0, 19.33], [-4.03, 4.03, 21.34], [-2.02, 0.0, 21.34], [-4.03, 2.02, 21.34], [-4.03, 0.0, 21.34], [-6.05, 0.0, 21.34], [-4.03, 6.05, 21.34], [-4.06, 4.05, 23.44], [-4.01, 8.06, 23.45], [-4.04, 4.04, 25.35], [-1.97, 8.06, 25.62], [-4.05, 2.05, 25.58], [-4.02, 0.0, 25.45], [-6.09, 8.06, 25.52], [-4.0, 6.01, 25.63], [-4.08, 0.03, 27.39], [-4.91, 1.68, 50.36], [-2.49, 0.87, 50.24], [-2.49, 0.87, 47.75], [-4.91, 1.68, 47.86], [-4.91, 1.68, 45.07], [-2.49, 0.87, 45.07], [-2.49, 0.87, 42.48], [-4.91, 1.68, 42.48], [-4.91, 1.68, 39.89], [-2.49, 0.87, 39.89], [-2.49, 0.87, 37.3], [-4.91, 1.68, 37.3], [-4.91, 1.68, 34.71], [-2.49, 0.87, 34.71], [-2.5, 0.88, 32.05], [-4.89, 1.69, 31.98], [-4.9, 1.63, 29.36], [-2.42, 0.97, 29.64], [-1.69, 3.29, 50.36], [-7.33, 2.48, 50.24], [-7.33, 2.48, 47.75], [-1.68, 3.3, 47.86], [-1.69, 3.29, 45.07], [-7.33, 2.49, 45.07], [-7.33, 2.49, 42.48], [-1.69, 3.29, 42.48], [-1.69, 3.29, 39.89], [-7.33, 2.49, 39.89], [-7.33, 2.49, 37.3], [-1.69, 3.29, 37.3], [-1.69, 3.29, 34.71], [-7.33, 2.49, 34.71], [-7.32, 2.49, 32.05], [-1.69, 3.31, 31.97], [-1.65, 3.3, 29.37], [-7.24, 2.42, 29.64], [-3.3, 6.52, 50.36], [-0.88, 5.71, 50.24], [-0.88, 5.71, 47.75], [-3.3, 6.52, 47.86], [-3.3, 6.52, 45.07], [-0.88, 5.71, 45.07], [-0.88, 5.71, 42.48], [-3.3, 6.52, 42.48], [-3.3, 6.52, 39.89], [-0.88, 5.71, 39.89], [-0.88, 5.71, 37.3], [-3.3, 6.52, 37.3], [-3.3, 6.52, 34.71], [-0.88, 5.71, 34.71], [-0.89, 5.71, 32.05], [-3.31, 6.51, 31.98], [-3.31, 6.54, 29.37], [-0.96, 5.8, 29.64], [-0.07, 0.07, 50.36], [-5.71, 7.32, 50.24], [-5.72, 7.32, 47.75], [-0.07, 0.07, 47.86], [-0.08, 0.07, 45.07], [-5.72, 7.32, 45.07], [-5.72, 7.32, 42.48], [-0.08, 0.07, 42.48], [-0.08, 0.07, 39.89], [-5.72, 7.32, 39.89], [-5.72, 7.32, 37.3], [-0.08, 0.07, 37.3], [-0.08, 0.07, 34.71], [-5.72, 7.32, 34.71], [-5.72, 7.31, 32.05], [-0.07, 0.07, 32.04], [-0.08, 0.07, 29.48], [-5.79, 7.25, 29.64], [-6.52, 4.9, 50.36], [-4.1, 4.1, 50.24], [-4.11, 4.1, 47.75], [-6.52, 4.91, 47.86], [-6.53, 4.91, 45.07], [-4.11, 4.1, 45.07], [-4.11, 4.1, 42.48], [-6.53, 4.91, 42.48], [-6.53, 4.91, 39.89], [-4.11, 4.1, 39.89], [-4.11, 4.1, 37.3], [-6.53, 4.91, 37.3], [-6.53, 4.91, 34.71], [-4.11, 4.1, 34.71], [-4.11, 4.09, 31.98], [-6.51, 4.89, 31.98], [-6.56, 4.89, 29.37], [-4.1, 4.1, 29.4]], "relaxed_positions_A": [[-8.05, 0.03, 7.24], [-0.0, 8.06, 9.06], [-6.1, 4.04, 9.15], [-0.02, 6.0, 9.14], [-0.0, 4.03, 9.37], [-1.97, 4.02, 9.17], [-8.06, 2.06, 9.17], [-0.01, 0.0, 11.26], [-8.06, 4.04, 11.29], [0.0, 0.0, 13.28], [-6.05, 4.03, 13.28], [0.0, 6.05, 13.28], [0.0, 4.03, 13.28], [-2.02, 4.03, 13.28], [0.0, 2.02, 13.28], [0.0, 0.0, 15.3], [0.0, 4.03, 15.3], [0.0, 0.0, 17.31], [-6.05, 4.03, 17.31], [0.0, 6.05, 17.31], [0.0, 4.03, 17.31], [-2.02, 4.03, 17.31], [0.0, 2.02, 17.31], [0.0, 0.0, 19.33], [0.0, 4.03, 19.33], [0.0, 0.0, 21.34], [-6.05, 4.03, 21.34], [0.0, 6.05, 21.34], [0.0, 4.03, 21.34], [-2.02, 4.03, 21.34], [0.0, 2.02, 21.34], [-0.01, 0.02, 23.35], [-8.07, 4.03, 23.35], [-8.07, 0.01, 25.31], [-6.04, 4.09, 25.47], [-0.02, 6.08, 25.36], [-0.02, 4.04, 25.41], [-2.06, 3.99, 25.45], [-8.05, 2.0, 25.4], [-0.04, 4.08, 27.31], [-4.02, 4.06, 7.24], [-4.03, 4.03, 9.06], [-2.07, 0.01, 9.15], [-4.05, 1.97, 9.14], [-4.03, 8.06, 9.37], [-6.0, 8.05, 9.17], [-4.03, 6.1, 9.17], [-4.04, 4.03, 11.26], [-4.03, 0.01, 11.29], [-4.03, 4.03, 13.28], [-2.02, 0.0, 13.28], [-4.03, 2.02, 13.28], [-4.03, 0.0, 13.28], [-6.05, 0.0, 13.28], [-4.03, 6.05, 13.28], [-4.03, 4.03, 15.3], [-4.03, 0.0, 15.3], [-4.03, 4.03, 17.31], [-2.02, 0.0, 17.31], [-4.03, 2.02, 17.31], [-4.03, 0.0, 17.31], [-6.05, 0.0, 17.31], [-4.03, 6.05, 17.31], [-4.03, 4.03, 19.33], [-4.03, 0.0, 19.33], [-4.03, 4.03, 21.34], [-2.02, 0.0, 21.34], [-4.03, 2.02, 21.34], [-4.03, 0.0, 21.34], [-6.05, 0.0, 21.34], [-4.03, 6.05, 21.34], [-4.04, 4.04, 23.4], [-4.03, 8.07, 23.35], [-4.05, 4.05, 25.41], [-1.99, 8.09, 25.4], [-4.09, 2.06, 25.46], [-4.04, 0.02, 25.41], [-6.08, 8.06, 25.37], [-3.99, 6.04, 25.46], [-4.06, 0.02, 27.31], [-4.89, 1.66, 50.09], [-2.47, 0.86, 49.96], [-2.48, 0.86, 47.47], [-4.89, 1.67, 47.58], [-4.9, 1.67, 44.8], [-2.48, 0.86, 44.8], [-2.48, 0.86, 42.21], [-4.9, 1.67, 42.21], [-4.9, 1.67, 39.62], [-2.48, 0.86, 39.62], [-2.48, 0.86, 37.03], [-4.9, 1.67, 37.03], [-4.9, 1.67, 34.44], [-2.48, 0.86, 34.44], [-2.49, 0.88, 31.86], [-4.88, 1.68, 31.8], [-4.91, 1.62, 29.28], [-2.41, 0.93, 29.49], [-1.67, 3.28, 50.09], [-7.31, 2.47, 49.96], [-7.31, 2.47, 47.47], [-1.67, 3.28, 47.58], [-1.67, 3.28, 44.8], [-7.31, 2.47, 44.8], [-7.31, 2.47, 42.21], [-1.67, 3.28, 42.21], [-1.67, 3.28, 39.62], [-7.31, 2.47, 39.62], [-7.31, 2.47, 37.03], [-1.67, 3.28, 37.03], [-1.67, 3.28, 34.44], [-7.31, 2.47, 34.44], [-7.3, 2.49, 31.86], [-1.68, 3.29, 31.8], [-1.63, 3.26, 29.28], [-7.25, 2.4, 29.49], [-3.28, 6.5, 50.09], [-0.86, 5.69, 49.96], [-0.86, 5.69, 47.47], [-3.28, 6.51, 47.58], [-3.28, 6.5, 44.8], [-0.86, 5.7, 44.8], [-0.86, 5.7, 42.21], [-3.28, 6.5, 42.21], [-3.28, 6.5, 39.62], [-0.86, 5.7, 39.62], [-0.86, 5.7, 37.03], [-3.28, 6.5, 37.03], [-3.28, 6.5, 34.44], [-0.86, 5.7, 34.44], [-0.88, 5.68, 31.86], [-3.3, 6.49, 31.8], [-3.27, 6.54, 29.28], [-0.93, 5.77, 29.48], [-0.05, 0.05, 50.09], [-5.7, 7.31, 49.96], [-5.7, 7.31, 47.47], [-0.05, 0.06, 47.58], [-0.06, 0.05, 44.8], [-5.7, 7.31, 44.8], [-5.7, 7.31, 42.21], [-0.06, 0.05, 42.21], [-0.06, 0.05, 39.62], [-5.7, 7.31, 39.62], [-5.7, 7.31, 37.03], [-0.06, 0.05, 37.03], [-0.06, 0.05, 34.44], [-5.7, 7.31, 34.44], [-5.69, 7.29, 31.86], [-0.06, 0.05, 31.87], [-0.06, 0.05, 29.45], [-5.78, 7.25, 29.48], [-6.51, 4.89, 50.09], [-4.08, 4.08, 49.96], [-4.09, 4.08, 47.47], [-6.5, 4.89, 47.58], [-6.51, 4.89, 44.8], [-4.09, 4.08, 44.8], [-4.09, 4.08, 42.21], [-6.51, 4.89, 42.21], [-6.51, 4.89, 39.62], [-4.09, 4.08, 39.62], [-4.09, 4.08, 37.03], [-6.51, 4.89, 37.03], [-6.51, 4.89, 34.44], [-4.09, 4.08, 34.44], [-4.09, 4.08, 31.81], [-6.5, 4.88, 31.8], [-6.55, 4.9, 29.28], [-4.09, 4.08, 29.24]], "largest_force_eV_per_A": 0.048}, "notes_on_the_results": {"warnings": ["ScF₃'s bare levels, and so the dipole, are those of its partly filled plane, and may be far from a real surface's. So may the line-up, where the crystals hardly bond.", "The slab of NdN carries a field, by which its levels are put 0.17 eV higher at the interface than in its middle. The values are less sure for that."]}, "run_times": ["structure search with the learned potential PET-MAD and D3 (170 atoms): 269 s on 16 vCPUs (AMD EPYC).", "r²SCAN+rVV10 potentials and edges of a bulk crystal in our DFT code, 2 runs (2 to 4 atoms): 6 s each on 16 vCPUs (AMD EPYC, Intel Xeon).", "HSE06 band edges of a bulk crystal in our DFT code (4 atoms): 5 s on 16 vCPUs (AMD EPYC).", "HSE06 band edges of a bulk crystal in our DFT code (2 atoms): 11 s on 16 vCPUs (Intel Xeon).", "r²SCAN+rVV10 relaxation of a slab in our DFT code, 3 runs (80 to 170 atoms): 44 to 2,228 s each on 16 vCPUs (AMD EPYC, Intel Xeon).", "r²SCAN+rVV10 single point of a slab in our DFT code, 3 runs (80 to 170 atoms): 39 to 616 s each on 16 vCPUs (AMD EPYC, Intel Xeon)."]}